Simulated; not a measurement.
{"series": "Wet etching by two HF, with 3 further water molecules: Si(SiH₃)–SiH₃, with H or OH on the centre", "what_changes": "the number of OH groups on the centre", "about": "These values are gathered from the members' own records, and the series may have further members that aren't given here. A pair of members is compared in the methods that have both. The methods disagree on it if two put it in opposite orders, each by more than any stated margin, and it's otherwise too close to tell if one is within that margin. Signs are counted likewise. A percentage is null where the mean size is within the margin. Agreement between methods doesn't show that they're right.", "quantities": [{"quantity": "the free-energy barrier at 25 °C, in kJ/mol, as the largest rise from the separate reactants, their complex or an intermediate", "methods_and_checks": ["Each cluster is a free molecule, whose name gives the bond that breaks after a dash, or as atoms 1 and 2 of its SMILES, and one step's rate isn't a film's etch rate. The functionals' values are def2-TZVPD single points by PySCF 2.15.1, in SMD water unless another continuum is named, on B3LYP-D4's structures, which a learned potential proposed, and with B3LYP-D4's vibrations. Any CCSD(T) is Psi4 1.11's DLPNO, with MP2's correction to the basis limit and ωB97M-V's solvation. The separate reactants are the cluster alone, and the etchant with its waters, each at 1 mol/L but for water, which is pure. Every method's barrier is along the path whose top is the lowest found by ωB97M-V, though it may start from a minimum beside that path, and every method's highest free energy is on that same path, which needn't be the lowest by the other methods. These calculations missed their check against measurements. ωB97M-V's barriers are 13 kJ/mol (17%) off on average for molecules in water, and order 49 of 53 clearly different pairs rightly, but its differences are about as far off as the measured ones are large. Against films' etch rates it's 27 kJ/mol (30%) off for Si, Ge and their compounds, and 44 (54%) too low for metals' oxides. It orders only 24 of 35 clear pairs of films rightly, and wrongly makes nitride faster than silica in dilute HF, and Ge slower than Si in H₂O₂.", "The etchant's parts start together, and the cost of bringing them together from a dilute bath is left out."], "members": [{"member": "SiH₂(SiH₃)–SiH₃", "note": "Direct. Its zero leaves out the coming together of HF and HF from a dilute bath, whose free energy is +4 kJ/mol by ωB97M-V at 1 mol/L, from three waters round each.", "ωB97M-V": 121.7, "PBE0-D3(BJ)": 126.0, "r²SCAN-D4": 119.5, "LC-ωPBE-D3(BJ)": 135.2, "CCSD(T)": 136.9, "ωB97M-V in C-PCM": 133.9}, {"member": "Si(SiH₃)(OH)₂–SiH₃", "note": "Associative. Its zero leaves out the coming together of HF and HF from a dilute bath, whose free energy is +4 kJ/mol by ωB97M-V at 1 mol/L, from three waters round each.", "ωB97M-V": 74.7, "PBE0-D3(BJ)": 77.4, "r²SCAN-D4": 71.8, "LC-ωPBE-D3(BJ)": 94.7, "CCSD(T)": 86.9, "ωB97M-V in C-PCM": 85.1}], "agreement": {"margin": 4.0, "all methods": {"on_each_member's_sign": {"agree": 2, "disagree": 0}, "on_each_pair's_order": {"agree": 1, "disagree": 0}}, "PBE0-D3(BJ) against ωB97M-V": {"on_each_member's_sign": {"agree": 2, "disagree": 0}, "on_each_pair's_order": {"agree": 1, "disagree": 0}, "mean_difference": 3.5, "mean_absolute_difference_as_percent_of_the_mean_size": 3.6, "mean_absolute_difference_in_changes_between_members_as_percent_of_their_mean_size": 3.4}, "r²SCAN-D4 against ωB97M-V": {"on_each_member's_sign": {"agree": 2, "disagree": 0}, "on_each_pair's_order": {"agree": 1, "disagree": 0}, "mean_difference": -2.55, "mean_absolute_difference_as_percent_of_the_mean_size": 2.6, "mean_absolute_difference_in_changes_between_members_as_percent_of_their_mean_size": 1.5}, "LC-ωPBE-D3(BJ) against ωB97M-V": {"on_each_member's_sign": {"agree": 2, "disagree": 0}, "on_each_pair's_order": {"agree": 1, "disagree": 0}, "mean_difference": 16.7, "mean_absolute_difference_as_percent_of_the_mean_size": 17.1, "mean_absolute_difference_in_changes_between_members_as_percent_of_their_mean_size": 13.8}, "CCSD(T) against ωB97M-V": {"on_each_member's_sign": {"agree": 2, "disagree": 0}, "on_each_pair's_order": {"agree": 1, "disagree": 0}, "mean_difference": 13.7, "mean_absolute_difference_as_percent_of_the_mean_size": 14.0, "mean_absolute_difference_in_changes_between_members_as_percent_of_their_mean_size": 6.4}, "ωB97M-V in C-PCM against ωB97M-V": {"on_each_member's_sign": {"agree": 2, "disagree": 0}, "on_each_pair's_order": {"agree": 1, "disagree": 0}, "mean_difference": 11.3, "mean_absolute_difference_as_percent_of_the_mean_size": 11.5, "mean_absolute_difference_in_changes_between_members_as_percent_of_their_mean_size": 3.8}}}, {"quantity": "the path's highest free energy above the separate reactants at 25 °C, in kJ/mol", "methods_and_checks": ["Each cluster is a free molecule, whose name gives the bond that breaks after a dash, or as atoms 1 and 2 of its SMILES, and one step's rate isn't a film's etch rate. The functionals' values are def2-TZVPD single points by PySCF 2.15.1, in SMD water unless another continuum is named, on B3LYP-D4's structures, which a learned potential proposed, and with B3LYP-D4's vibrations. Any CCSD(T) is Psi4 1.11's DLPNO, with MP2's correction to the basis limit and ωB97M-V's solvation. The separate reactants are the cluster alone, and the etchant with its waters, each at 1 mol/L but for water, which is pure. Every method's barrier is along the path whose top is the lowest found by ωB97M-V, though it may start from a minimum beside that path, and every method's highest free energy is on that same path, which needn't be the lowest by the other methods. These calculations missed their check against measurements. ωB97M-V's barriers are 13 kJ/mol (17%) off on average for molecules in water, and order 49 of 53 clearly different pairs rightly, but its differences are about as far off as the measured ones are large. Against films' etch rates it's 27 kJ/mol (30%) off for Si, Ge and their compounds, and 44 (54%) too low for metals' oxides. It orders only 24 of 35 clear pairs of films rightly, and wrongly makes nitride faster than silica in dilute HF, and Ge slower than Si in H₂O₂.", "The etchant's parts start together, and the cost of bringing them together from a dilute bath is left out."], "members": [{"member": "SiH₂(SiH₃)–SiH₃", "ωB97M-V": 121.7, "PBE0-D3(BJ)": 126.0, "r²SCAN-D4": 119.5, "LC-ωPBE-D3(BJ)": 135.2, "CCSD(T)": 136.9, "ωB97M-V in C-PCM": 133.9}, {"member": "Si(SiH₃)(OH)₂–SiH₃", "ωB97M-V": 74.7, "PBE0-D3(BJ)": 77.4, "r²SCAN-D4": 71.8, "LC-ωPBE-D3(BJ)": 94.7, "CCSD(T)": 86.9, "ωB97M-V in C-PCM": 85.1}], "agreement": {"margin": 4.0, "all methods": {"on_each_member's_sign": {"agree": 2, "disagree": 0}, "on_each_pair's_order": {"agree": 1, "disagree": 0}}, "PBE0-D3(BJ) against ωB97M-V": {"on_each_member's_sign": {"agree": 2, "disagree": 0}, "on_each_pair's_order": {"agree": 1, "disagree": 0}, "mean_difference": 3.5, "mean_absolute_difference_as_percent_of_the_mean_size": 3.6, "mean_absolute_difference_in_changes_between_members_as_percent_of_their_mean_size": 3.4}, "r²SCAN-D4 against ωB97M-V": {"on_each_member's_sign": {"agree": 2, "disagree": 0}, "on_each_pair's_order": {"agree": 1, "disagree": 0}, "mean_difference": -2.55, "mean_absolute_difference_as_percent_of_the_mean_size": 2.6, "mean_absolute_difference_in_changes_between_members_as_percent_of_their_mean_size": 1.5}, "LC-ωPBE-D3(BJ) against ωB97M-V": {"on_each_member's_sign": {"agree": 2, "disagree": 0}, "on_each_pair's_order": {"agree": 1, "disagree": 0}, "mean_difference": 16.7, "mean_absolute_difference_as_percent_of_the_mean_size": 17.1, "mean_absolute_difference_in_changes_between_members_as_percent_of_their_mean_size": 13.8}, "CCSD(T) against ωB97M-V": {"on_each_member's_sign": {"agree": 2, "disagree": 0}, "on_each_pair's_order": {"agree": 1, "disagree": 0}, "mean_difference": 13.7, "mean_absolute_difference_as_percent_of_the_mean_size": 14.0, "mean_absolute_difference_in_changes_between_members_as_percent_of_their_mean_size": 6.4}, "ωB97M-V in C-PCM against ωB97M-V": {"on_each_member's_sign": {"agree": 2, "disagree": 0}, "on_each_pair's_order": {"agree": 1, "disagree": 0}, "mean_difference": 11.3, "mean_absolute_difference_as_percent_of_the_mean_size": 11.5, "mean_absolute_difference_in_changes_between_members_as_percent_of_their_mean_size": 3.8}}}]}